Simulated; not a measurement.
{"material": "P6₃mc CdSe(0001)A on C2/m Ga₄GeO₈(20-1)", "family": "junctions of semiconductors and insulators", "design": {"substrate": "Ga4GeO8", "film": "CdSe", "fit": 1}, "method": "One abrupt interface between two stoichiometric slabs in vacuum, at 0 K, with the film strained to the substrate. Indices are on the axes of each space group's standard setting. Each crystal was relaxed beforehand in r²SCAN+rVV10 in VASP. The learned potential PET-MAD ranked its faces and endings, and with D3 chose the arrangement, and but for magnetic metals and some other magnets set the film's thinning and inner displacements and each slab's far face, which DFT holds as they are. r²SCAN+rVV10 in our DFT code (PAW, 480 eV, dipole correction) relaxed up to 6 Å on each side of the interface, and the same atoms of each slab alone, for up to three pairs of endings. The values are those of the pair with the highest work of separation less the cost of its two cuts, which is the potential's less what the bare slabs gain in DFT. Band edges are those of the unstrained bulk crystals in HSE06, plus any spin–orbit shift from r²SCAN in VASP, lined up by the atoms' potentials in each slab's middle, and followed to the interface along any field there.", "check_against_measurements": {"summary": "The valence offsets were compared with published measurements on 103 pairs, whatever face was measured, and the conduction offsets on 40, many of them derived from measured gaps. They were 0.91 and 0.93 eV off (root mean square). Half of the valence offsets were within 0.38 eV, but 19 missed by over 1 eV, and the worst by 3.9 eV. Sorted afterwards, those with a face that is said to be made neutral by a partly filled plane, or with a warning of a field, did no better than predicting no change, and those with a gap of over 6 eV were about 1.2 eV off. The work and the dipole are unchecked. About a fifth of the library was added after this comparison: most of its magnets, ordered alloys and semimetals, every crystal of over 24 atoms, and those with Pr, Nd or a noble gas.", "properties": {"valence offset": {"bar": "missed, with a mean error in a change of 0.92 eV, against a bar of 0.35 and 1.76 for predicting no change", "least_change_taken_as_resolved": "0.95 eV"}, "conduction offset": {"bar": "missed, with a mean error in a change of 0.70 eV, against a bar of 0.35 and 1.42 for predicting no change", "least_change_taken_as_resolved": "0.95 eV"}}}, "known_limit": "Our DFT code often warns that a k-mesh, which is shifted off Γ, lacks the crystal's symmetry. For 107 bulk crystals with that warning, the HSE06 gaps were within 0.1 eV of VASP's. Its effect on the slabs is untested.", "warnings": ["Nothing tests how far the two crystals would react in time, or whether this interface could be grown. Other faces, endings or oxygen contents can give very different values."], "caution": "Some of these results are doubtful; see the notes after them.", "substrate": {"formula": "Ga4GeO8", "space_group": "C2/m", "lattice_lengths_A": [12.183, 3.007, 9.402], "face": "(20-1)", "cells_in_the_ending": 1, "outer_planes_before_relaxing": "O, Ga at 1.0 Å, GaO₂ at 2.2 Å, O at 2.6 Å", "on_the_relaxed_bare_face": "each element's outermost atom lies at a depth of 0.0 Å for O, 0.9 Å for Ga and 3.1 Å for Ge", "hse06_gap_eV": 4.25, "r2scan_rvv10_gap_without_spin_orbit_coupling_eV": 3.02, "spin_orbit_coupling_included": true, "bare_ionisation_energy_eV": 10.05, "bare_electron_affinity_eV": 5.8}, "film": {"formula": "CdSe", "space_group": "P6_3mc", "lattice_lengths_A": [4.328, 4.328, 7.049], "face": "(0001)A", "cells_in_the_ending": 4, "outer_planes_before_relaxing": "Se, Cd₄ at 2.7 Å", "on_the_relaxed_bare_face": "each element's outermost atom lies at a depth of 0.0 Å for Se and 1.5 Å for Cd", "note": "The lattice lengths are the unstrained crystal's, and the bare levels the strained film's.", "hse06_gap_eV": 1.46, "r2scan_rvv10_gap_without_spin_orbit_coupling_eV": 1.08, "spin_orbit_coupling_included": true, "bare_ionisation_energy_eV": 6.19, "bare_electron_affinity_eV": 4.73}, "fit": "4 cells of CdSe(0001)A on 3 of Ga₄GeO₈(20-1), with [2-1-10] along [132], in 69.6 Å² and 173 atoms; the film is strained by +4.2% and +2.9% in the plane and −3.1% along its normal", "values": {"valence_offset_eV": 2.58, "conduction_offset_eV": -0.21, "work_of_separation_J_per_m2": 0.84, "shortest_distance_across_A": 2.28, "interface_dipole_eV": -1.28, "alignment": "straddling (type I), with the lower conduction edge in CdSe and the higher valence edge in CdSe"}, "standard_errors": {"valence_offset_eV": 0.07, "conduction_offset_eV": 0.07, "interface_dipole_eV": 0.07}, "definitions": {"valence_offset_eV": "The film's valence edge less the substrate's.", "conduction_offset_eV": "The film's conduction edge less the substrate's.", "work_of_separation_J_per_m2": "The energy to part the interface into two relaxed slabs, with the film still strained.", "shortest_distance_across_A": "The shortest distance between an atom of the substrate and one of the film.", "interface_dipole_eV": "How far joining raises the film's levels against the substrate's, from where a common vacuum level puts them.", "standard_errors": "Rough allowances for tied endings, a field in a slab, charge in r²SCAN's bands or a semimetal's gap on the k-mesh. They aren't statistical, and leave out the method's own error."}, "search": ["the learned potential PET-MAD, with D3's dispersion, relaxed 32 placings of 2 pairs of endings, and has a work of separation of 0.82 J/m² for this one", "Ga₄GeO₈ ends, before relaxing and in one cell of its face, in O, Ga at 1.0 Å, GaO₂ at 2.2 Å, O at 2.6 Å", "CdSe(0001)A is made neutral by a partly filled outer plane, and ends, before relaxing and in 4 cells of its face, in Se, Cd₄ at 2.7 Å"], "other_endings": ["in the same DFT with CdSe ending in Cd₃, Se₄ at 0.9 Å, which ranks 0.29 J/m² behind: valence offset +4.23 eV, conduction offset +1.44 eV, dipole +0.14 eV and work of separation 0.32 J/m², with a bare ionisation energy of 5.96 eV for CdSe and Cd–O nearest across (its joined cell's furthest atom, of Cd, moved 0.85 Å; less sure, for a field in a slab, charge in r²SCAN's own bands and states deep in a bare slab's gap)"], "bonding": "shortest distance across 2.28 Å (Cd–O, the film's atom first); contacts within 1.17 times their covalent radii and 0.7 Å of both atoms' shortest: Cd–O 2.9 per nm² at 2.28 Å, Se–Ga 1.4 per nm² at 2.40 Å", "structure": {"cell_A": [[-4.511, -7.718, 0.0], [4.511, -7.718, 0.0], [0.0, 0.0, 56.0]], "symbols": "O Ga O O Ga O Ge O Ga O O Ga O O Ga O O Ga O Ge O Ga O O Ga O O Ga O O Ga O Ge O Ga O O Ga O O Ga O O Ga O Ge O Ga O O Ga O O Ga O O Ga O Ge O Ga O O Ga O O Ga O O Ga O Ge O Ga O O Ga O O Ga O O Ga O Ge O Ga O O Ga O O Ga O O Ga O Ge O Ga O O Ga O O Ga O O Ga O Ge O Ga O O Ga O Se Se Se Cd Cd Cd Cd Se Se Se Se Cd Cd Cd Cd Se Se Se Se Cd Cd Cd Cd Se Se Se Se Cd Cd Cd Cd Se Se Se Se Cd Cd Cd Cd Se Se Se Se Cd Cd Cd Cd Se Se Se Se Cd Cd Cd Cd Se", "substrate_atoms": 117, "positions_from_the_learned_potential_A": [[-1.5, -6.62, 6.9], [0.0, -6.8, 7.78], [3.0, -8.34, 8.93], [-0.0, -5.35, 9.14], [-1.51, -4.06, 9.36], [-0.0, -2.87, 9.26], [-0.0, -1.13, 9.99], [-1.51, -7.18, 10.82], [-0.0, -6.05, 11.08], [-1.5, -4.61, 11.23], [3.01, -9.4, 11.16], [-1.5, -3.09, 12.33], [0.0, -6.18, 13.02], [0.0, -3.14, 13.36], [-1.5, -6.27, 14.05], [0.0, -0.1, 15.06], [-1.5, -4.78, 15.19], [0.0, -3.41, 15.28], [3.01, -9.98, 15.6], [3.01, -8.25, 16.22], [0.0, -6.53, 16.85], [-1.5, -5.38, 17.16], [0.0, -4.01, 17.26], [-0.0, -0.98, 17.39], [-0.0, -2.52, 18.4], [-1.5, -5.65, 19.09], [-1.5, -2.61, 19.42], [-0.0, -5.73, 20.08], [0.02, -7.19, 21.21], [0.01, -4.22, 21.22], [-1.53, -2.84, 21.36], [-0.02, -1.7, 21.66], [-1.5, -7.69, 22.34], [-1.48, -5.97, 23.03], [0.0, -4.78, 23.06], [-1.46, -3.48, 23.4], [3.03, -8.19, 23.5], [3.02, -9.72, 24.6], [0.04, -2.12, 25.56], [1.5, -6.62, 6.9], [3.01, -6.8, 7.78], [-3.01, -8.34, 8.93], [3.01, -5.35, 9.14], [1.5, -4.06, 9.36], [-1.51, -10.58, 9.26], [-1.51, -8.85, 9.99], [1.5, -7.18, 10.82], [3.0, -6.05, 11.08], [1.5, -4.61, 11.23], [-3.01, -9.4, 11.16], [1.5, -3.09, 12.33], [3.01, -6.18, 13.02], [-1.5, -10.86, 13.36], [1.5, -6.27, 14.05], [-1.5, -7.81, 15.06], [1.5, -4.78, 15.19], [-1.5, -11.13, 15.28], [-3.01, -9.98, 15.6], [-3.01, -8.25, 16.22], [3.01, -6.53, 16.85], [1.5, -5.38, 17.16], [-1.5, -11.73, 17.26], [-1.5, -8.69, 17.39], [-1.5, -10.24, 18.4], [1.5, -5.65, 19.09], [1.5, -2.61, 19.42], [3.01, -5.74, 20.09], [2.97, -7.22, 21.2], [-1.53, -11.94, 21.21], [1.51, -2.78, 21.33], [-1.49, -9.41, 21.67], [1.51, -7.7, 22.39], [1.51, -5.97, 23.14], [-1.5, -12.5, 23.05], [1.5, -3.48, 23.35], [-3.02, -8.17, 23.46], [-2.97, -9.69, 24.55], [-1.49, -9.75, 25.54], [-0.0, -14.33, 6.9], [-3.01, -6.8, 7.78], [-0.0, -8.34, 8.93], [-3.01, -5.35, 9.14], [-0.0, -11.78, 9.36], [1.5, -10.58, 9.26], [1.5, -8.85, 9.99], [-0.0, -14.9, 10.82], [-3.01, -6.05, 11.08], [0.0, -12.32, 11.23], [-0.0, -9.4, 11.16], [0.0, -10.81, 12.33], [-3.01, -6.18, 13.02], [1.5, -10.86, 13.36], [0.0, -13.99, 14.05], [1.5, -7.81, 15.06], [0.0, -12.5, 15.19], [1.5, -11.13, 15.28], [-0.0, -9.98, 15.6], [-0.0, -8.25, 16.22], [-3.01, -6.53, 16.85], [0.0, -13.1, 17.16], [1.5, -11.73, 17.26], [1.5, -8.69, 17.39], [1.5, -10.24, 18.4], [0.0, -13.36, 19.09], [0.0, -10.33, 19.42], [-3.01, -5.68, 20.14], [-2.99, -7.22, 21.17], [1.52, -11.92, 21.28], [0.03, -10.56, 21.35], [1.5, -9.4, 21.7], [-0.0, -15.42, 22.35], [-0.03, -13.68, 22.92], [1.5, -12.58, 23.48], [-0.04, -11.19, 23.34], [-0.0, -8.14, 23.47], [-0.03, -9.68, 24.51], [1.47, -9.67, 25.51], [-1.74, -11.51, 49.08], [-1.65, -3.78, 49.08], [-3.95, -7.73, 49.1], [3.32, -6.12, 48.09], [0.56, -10.81, 48.11], [0.56, -2.54, 48.11], [-2.2, -6.11, 48.1], [2.81, -6.42, 45.51], [0.56, -10.27, 45.51], [0.56, -2.56, 45.44], [-1.7, -6.42, 45.51], [0.56, -7.69, 44.75], [-1.7, -11.54, 44.75], [-1.69, -3.82, 44.75], [-3.95, -7.7, 44.74], [0.56, -7.68, 42.08], [-1.7, -11.53, 42.08], [-1.7, -3.82, 42.08], [-3.95, -7.68, 42.08], [2.81, -6.4, 41.33], [0.56, -10.26, 41.33], [0.56, -2.54, 41.33], [-1.7, -6.4, 41.33], [2.82, -6.41, 38.67], [0.56, -10.27, 38.67], [0.56, -2.55, 38.67], [-1.7, -6.41, 38.67], [0.56, -7.69, 37.92], [-1.7, -11.55, 37.92], [-1.7, -3.83, 37.92], [-3.95, -7.69, 37.92], [0.56, -7.68, 35.26], [-1.7, -11.53, 35.26], [-1.7, -3.82, 35.26], [-3.95, -7.68, 35.26], [2.81, -6.4, 34.51], [0.56, -10.26, 34.51], [0.56, -2.54, 34.51], [-1.7, -6.4, 34.51], [2.82, -6.41, 31.84], [0.56, -10.27, 31.84], [0.56, -2.55, 31.84], [-1.7, -6.41, 31.84], [0.53, -7.7, 30.92], [-1.68, -11.53, 31.04], [-1.7, -3.82, 31.16], [-3.94, -7.69, 31.15], [0.5, -7.8, 28.25], [-1.69, -11.5, 28.37], [-1.52, -3.81, 28.56], [-3.93, -7.61, 28.52], [2.75, -6.43, 28.14], [0.73, -10.84, 27.31], [0.56, -2.41, 27.76], [-1.62, -6.33, 27.54], [1.09, -13.14, 25.79]], "relaxed_positions_A": [[-1.5, -6.62, 6.9], [0.0, -6.8, 7.78], [3.0, -8.34, 8.93], [-0.0, -5.35, 9.14], [-1.51, -4.06, 9.36], [-0.0, -2.87, 9.26], [-0.0, -1.13, 9.99], [-1.51, -7.18, 10.82], [-0.0, -6.05, 11.08], [-1.5, -4.61, 11.23], [3.01, -9.4, 11.16], [-1.5, -3.09, 12.33], [0.0, -6.18, 13.02], [0.0, -3.14, 13.36], [-1.5, -6.27, 14.05], [0.0, -0.1, 15.06], [-1.5, -4.78, 15.19], [0.0, -3.41, 15.28], [3.01, -9.98, 15.6], [3.01, -8.25, 16.22], [0.0, -6.53, 16.85], [-1.5, -5.38, 17.16], [0.0, -4.01, 17.26], [0.0, -0.98, 17.39], [0.0, -2.52, 18.4], [-1.5, -5.65, 19.09], [-1.5, -2.61, 19.42], [-0.0, -5.74, 20.09], [0.03, -7.2, 21.2], [0.01, -4.23, 21.21], [-1.53, -2.84, 21.37], [-0.01, -1.7, 21.63], [-1.5, -7.69, 22.33], [-1.48, -5.97, 23.02], [-0.0, -4.79, 23.06], [-1.46, -3.48, 23.38], [3.03, -8.19, 23.49], [3.03, -9.72, 24.6], [0.05, -2.15, 25.55], [1.5, -6.62, 6.9], [3.01, -6.8, 7.78], [-3.01, -8.34, 8.93], [3.01, -5.35, 9.14], [1.5, -4.06, 9.36], [-1.51, -10.58, 9.26], [-1.51, -8.85, 9.99], [1.5, -7.18, 10.82], [3.0, -6.05, 11.08], [1.5, -4.61, 11.23], [-3.01, -9.4, 11.16], [1.5, -3.09, 12.33], [3.01, -6.18, 13.02], [-1.5, -10.86, 13.36], [1.5, -6.27, 14.05], [-1.5, -7.81, 15.06], [1.5, -4.78, 15.19], [-1.5, -11.13, 15.28], [-3.01, -9.98, 15.6], [-3.01, -8.25, 16.22], [3.01, -6.53, 16.85], [1.5, -5.38, 17.16], [-1.5, -11.73, 17.26], [-1.5, -8.69, 17.39], [-1.5, -10.24, 18.4], [1.5, -5.65, 19.09], [1.5, -2.61, 19.42], [3.01, -5.75, 20.09], [2.97, -7.22, 21.19], [-1.53, -11.94, 21.2], [1.51, -2.79, 21.33], [-1.49, -9.41, 21.64], [1.51, -7.71, 22.38], [1.51, -5.97, 23.13], [-1.5, -12.5, 23.05], [1.5, -3.48, 23.34], [-3.01, -8.18, 23.45], [-2.97, -9.7, 24.54], [-1.49, -9.76, 25.53], [-0.0, -14.33, 6.9], [-3.01, -6.8, 7.78], [-0.0, -8.34, 8.93], [-3.01, -5.35, 9.14], [-0.0, -11.78, 9.36], [1.5, -10.58, 9.26], [1.5, -8.85, 9.99], [-0.0, -14.9, 10.82], [-3.01, -6.05, 11.08], [0.0, -12.32, 11.23], [-0.0, -9.4, 11.16], [0.0, -10.81, 12.33], [-3.01, -6.18, 13.02], [1.5, -10.86, 13.36], [0.0, -13.99, 14.05], [1.5, -7.81, 15.06], [0.0, -12.5, 15.19], [1.5, -11.13, 15.28], [0.0, -9.98, 15.6], [0.0, -8.25, 16.22], [-3.01, -6.53, 16.85], [0.0, -13.1, 17.16], [1.5, -11.73, 17.26], [1.5, -8.69, 17.39], [1.5, -10.24, 18.4], [0.0, -13.36, 19.09], [0.0, -10.33, 19.42], [-3.01, -5.69, 20.15], [-2.99, -7.23, 21.17], [1.52, -11.92, 21.26], [0.03, -10.56, 21.36], [1.51, -9.4, 21.68], [-0.0, -15.43, 22.34], [-0.02, -13.68, 22.89], [1.5, -12.59, 23.49], [-0.05, -11.18, 23.32], [-0.01, -8.15, 23.46], [-0.03, -9.69, 24.51], [1.48, -9.68, 25.5], [-1.74, -11.53, 49.04], [-1.65, -3.8, 49.04], [-3.95, -7.75, 49.06], [3.32, -6.14, 48.06], [0.56, -10.83, 48.07], [0.56, -2.56, 48.08], [-2.19, -6.13, 48.06], [2.81, -6.43, 45.48], [0.56, -10.29, 45.48], [0.56, -2.57, 45.41], [-1.7, -6.43, 45.47], [0.56, -7.71, 44.72], [-1.7, -11.56, 44.71], [-1.69, -3.84, 44.71], [-3.95, -7.72, 44.71], [0.56, -7.69, 42.05], [-1.69, -11.55, 42.05], [-1.69, -3.84, 42.05], [-3.95, -7.69, 42.05], [2.82, -6.42, 41.3], [0.56, -10.28, 41.3], [0.56, -2.56, 41.3], [-1.69, -6.42, 41.3], [2.82, -6.43, 38.63], [0.56, -10.29, 38.63], [0.56, -2.57, 38.63], [-1.69, -6.43, 38.63], [0.56, -7.71, 37.89], [-1.69, -11.56, 37.89], [-1.69, -3.85, 37.89], [-3.95, -7.71, 37.89], [0.56, -7.69, 35.22], [-1.69, -11.55, 35.22], [-1.69, -3.84, 35.22], [-3.95, -7.69, 35.22], [2.82, -6.42, 34.47], [0.56, -10.28, 34.47], [0.56, -2.56, 34.47], [-1.69, -6.42, 34.47], [2.82, -6.43, 31.81], [0.56, -10.29, 31.81], [0.56, -2.57, 31.81], [-1.69, -6.43, 31.81], [0.53, -7.72, 30.9], [-1.69, -11.55, 31.03], [-1.7, -3.84, 31.15], [-3.94, -7.71, 31.14], [0.48, -7.81, 28.21], [-1.67, -11.55, 28.35], [-1.5, -3.83, 28.55], [-3.94, -7.66, 28.5], [2.75, -6.47, 28.13], [0.75, -10.8, 27.35], [0.6, -2.46, 27.75], [-1.68, -6.34, 27.55], [1.04, -13.1, 25.79]], "largest_force_eV_per_A": 0.053}, "notes_on_the_results": {"warnings": ["The slab of CdSe carries a field, by which its levels are put 0.47 eV higher at the interface than in its middle. The values are less sure for that.", "CdSe's bare levels, and so the dipole, are those of its partly filled plane, and may be far from a real surface's. So may the line-up, where the crystals hardly bond.", "The joined cell has rearranged, moving an atom of Se in CdSe by 2.2 Å, and another search could end elsewhere.", "Alone, the slab of CdSe has rearranged, moving an atom of Se by 2.8 Å, much as in the joined cell. Its bare levels are that slab's, and the work is measured against it."]}, "run_times": ["structure search with the learned potential PET-MAD and D3 (173 atoms): 395 s on 16 vCPUs (Intel Xeon).", "r²SCAN+rVV10 potentials and edges of a bulk crystal in our DFT code, 2 runs (4 to 13 atoms): 6 to 10 s each on 16 vCPUs (AMD EPYC, Intel Xeon).", "HSE06 band edges of a bulk crystal in our DFT code, 2 runs (4 to 13 atoms): 13 to 26 s each on 16 vCPUs (Intel Xeon).", "r²SCAN+rVV10 relaxation of a slab in our DFT code, 5 runs (56 to 173 atoms): 99 to 1,057 s each on 16 vCPUs (Intel Xeon).", "r²SCAN+rVV10 single point of a slab in our DFT code, 2 runs (173 atoms): 398 to 815 s each on 60 vCPUs (Intel Xeon).", "r²SCAN+rVV10 single point of a slab in our DFT code, 3 runs (56 to 117 atoms): 174 to 214 s each on 16 vCPUs (Intel Xeon)."]}